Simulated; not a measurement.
{"formula": "Y2Pd4In3", "space_group": "Cmce", "property": "plasma frequency and Fermi velocity", "method": {"name": "r²SCAN", "program": "The DFT code and BoltzTraP2 26.3.1", "known_error": "In our tests on 28 metals, its plasma frequencies missed the measured ones by 13% in the median and were mostly too high, most of all in the magnets Fe and FeSn, at 1.7 and 2.6 times the measured."}, "notes": ["BoltzTraP2 interpolated the bands from 1836 irreducible k-points. The sums over the Fermi surface are at 300 K, without spin–orbit coupling. The plasma frequency is Drude's, unscreened. All electrons are taken to have one mean free path λ, which isn't calculated. Correlations that make electrons heavier are left out."], "values": {"plasma_frequency_eV": 3.77, "rms_fermi_velocity_1e5_m_per_s": 4.73, "resistivity_times_mean_free_path_1e-16_ohm_m2": 17.4, "lowest_plasma_frequency_eV": 3.59, "highest_plasma_frequency_eV": 3.98, "resistivity_times_mean_free_path_along_best_axis_1e-16_ohm_m2": 16.8, "resistivity_times_mean_free_path_along_worst_axis_1e-16_ohm_m2": 18.1}, "structure": {"cell": {"a": 5.889, "b": 16.681, "c": 7.454}, "sites": [["Y", "8f", 0, 0.1025, 0.4147], ["Pd", "8e", 0.25, 0.4284, 0.25], ["Pd", "8f", 0, 0.1654, 0.0242], ["In", "4a", 0, 0, 0], ["In", "8e", 0.25, 0.2631, 0.25]], "relaxed_in": "r²SCAN", "starting_structure": "a guess, made by putting other elements into a known structure and scaling its cell"}, "ground_state": {"method": "r²SCAN", "program": "dft", "energy_above_hull_meV_per_atom": 59, "magnetic_order": "none"}, "notes_on_the_results": {"notes": ["The plasma frequency is 3.98 eV along b, 3.73 along c and 3.59 along a, with a root mean square of 3.77. On their own k-mesh, these sums have 0.49 states per eV and atom at the Fermi level.", "The resistivity times λ is 16.8 × 10⁻¹⁶ Ω m² along b, 17.5 along c and 18.1 along a, with a harmonic mean of 17.4."]}, "run_times": {"this_property": ["r²SCAN single point with band energies, 11 runs (18 atoms, 144 k-points): from 21 s (bands at 50 k-points) to 1.8 min (bands at 320 k-points) on 16 vCPUs (Intel Xeon), summing to 14 min.", "BoltzTraP2, band interpolation and Boltzmann transport, 5 runs (18 atoms, 8 bands): from 3 s (50 irreducible k-points) to 18 s (1,836 irreducible k-points) on 4 vCPUs (AMD EPYC), summing to 33 s.", "Together these used 3.7 vCPU-hours."]}}